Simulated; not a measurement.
{"material": "Fm-3m ZrB₁₂(110) on F-43m LiAlGe(110)", "family": "metals on semiconductors and insulators", "design": {"substrate": "LiAlGe", "film": "ZrB12", "fit": 1}, "method": "One abrupt interface between two stoichiometric slabs in vacuum, at 0 K, with the film strained to the substrate. Indices are on the axes of each space group's standard setting. Each crystal was relaxed beforehand in r²SCAN+rVV10 in VASP. The learned potential PET-MAD ranked its faces and endings, and with D3 chose the arrangement, and but for magnetic metals and some other magnets set the film's thinning and inner displacements and each slab's far face, which DFT holds as they are. r²SCAN+rVV10 in our DFT code (PAW, 480 eV, dipole correction) relaxed up to 6 Å on each side of the interface, and the same atoms of each slab alone, for up to three pairs of endings. The values are those of the pair with the highest work of separation less the cost of its two cuts, which is the potential's less what the bare slabs gain in DFT. Band edges are those of the unstrained bulk crystals in HSE06, plus any spin–orbit shift from r²SCAN in VASP, lined up by the atoms' potentials in each slab's middle, and followed to the interface along any field there.", "check_against_measurements": {"summary": "The barriers were compared with published measurements on 249 pairs, whatever face was measured and with a pair's two barriers related by its measured gap, and were 0.45 eV off for electrons and 0.53 for holes (root mean square), with the largest misses on wide gaps. Their differences between two substrates under one metal beat predicting none, though for electrons only narrowly without the gaps of over 5 eV, but those between two metals on one substrate didn't: they were 0.44 eV off against 0.38, though 70% of those measured at 0.2 eV or more had the right sign. The works were compared with those of 62 pairs, mostly from liquid drops on ceramics or glass and then raised by 28% (the median by which the solid metals' calculated surface energies exceed their liquids' measured surface tensions), and were 0.76 J/m² too high on average, most of all on nitrides, SiC and diamond, and their differences were worse than predicting none (1.04 against 0.54 J/m²). The dipole is unchecked. Where two metals' barriers were calculated to differ by 0.65 eV or more, the measured difference was typically a third of that, so a ranking of metals is the calculation's, and may not hold in real contacts. The 25 electron barriers that were calculated at 0.6 eV or less, with 1.5 eV or more for holes, were 0.5 eV too low on average. About a fifth of the library was added after this comparison: most of its magnets, ordered alloys and semimetals, every crystal of over 24 atoms, and those with Pr, Nd or a noble gas. Eleven electron barriers with those metals, seven of them Cr's, were then 0.77 eV off, or 0.43 without Cr on BN, which was 2.2 eV too low. Three more were stopped unfinished.", "properties": {"electron barrier": {"bar": "missed, with an error in a change of substrate of 0.63 eV, against a bar of 0.40 and 1.31 for predicting no change", "least_change_taken_as_resolved": "0.65 eV"}, "hole barrier": {"bar": "missed, with an error in a change of substrate of 0.80 eV, against a bar of 0.40 and 1.71 for predicting no change", "least_change_taken_as_resolved": "0.8 eV"}}, "failed": {"a barrier's change between two metals on one substrate": "an error of 0.44 eV, against a bar of 0.40 and 0.38 for predicting no change", "work of separation": "an error in a change of 1.04 J/m², against a bar of 0.45 and 0.54 for predicting no change"}}, "known_limit": "Against measurements of liquid metals on crystals with a gap, this method's works of separation did worse than predicting no change. They are those of ideal, clean faces, and can be many times the measured ones, above all on diamond, SiC and nitrides. Our DFT code often warns that a k-mesh, which is shifted off Γ, lacks the crystal's symmetry. For 107 bulk crystals with that warning, the HSE06 gaps were within 0.1 eV of VASP's. Its effect on the slabs is untested.", "warnings": ["Nothing tests how far the two crystals would react in time, or whether this interface could be grown. Other faces, endings or oxygen contents can give very different values."], "caution": "Some of these results are doubtful; see the notes after them.", "substrate": {"formula": "LiAlGe", "space_group": "F-43m", "lattice_lengths_A": [5.951, 5.951, 5.951], "face": "(110)", "cells_in_the_ending": 1, "outer_planes_before_relaxing": "LiAlGe, LiAlGe at 2.1 Å", "on_the_relaxed_bare_face": "each element's outermost atom lies at a depth of 0.0 Å for Li, 0.2 Å for Ge and 0.8 Å for Al", "hse06_gap_eV": 0.32, "r2scan_rvv10_gap_without_spin_orbit_coupling_eV": 0.25, "spin_orbit_coupling_included": true, "bare_ionisation_energy_eV": 3.9, "bare_electron_affinity_eV": 3.57}, "film": {"formula": "ZrB12", "space_group": "Fm-3m", "lattice_lengths_A": [7.388, 7.388, 7.388], "face": "(110)", "cells_in_the_ending": 1, "outer_planes_before_relaxing": "B₅, B₅ at 0.9 Å, ZrB₂ at 1.8 Å, B₅ at 2.6 Å", "on_the_relaxed_bare_face": "each element's outermost atom lies at a depth of 0.0 Å for B and 1.8 Å for Zr", "note": "The lattice lengths are the unstrained crystal's, and the bare levels the strained film's.", "bare_work_function_eV": 5.23}, "fit": "2 cells of ZrB₁₂(110) on 3 of LiAlGe(110), with [001] along [1-1-2], in 75.1 Å² and 203 atoms; the film is strained by −1.4% and −1.4% in the plane and +0.4% along its normal", "values": {"electron_barrier_eV": 0.4, "hole_barrier_eV": -0.08, "work_of_separation_J_per_m2": 2.31, "shortest_distance_across_A": 2.12, "interface_dipole_eV": 1.26}, "standard_errors": {"work_of_separation_J_per_m2": 0.04, "electron_barrier_eV": 0.21, "hole_barrier_eV": 0.21, "interface_dipole_eV": 0.56, "shortest_distance_across_A": 0.02}, "definitions": {"electron_barrier_eV": "The substrate's conduction edge less the Fermi level.", "hole_barrier_eV": "The Fermi level less the substrate's valence edge.", "work_of_separation_J_per_m2": "The energy to part the interface into two relaxed slabs, with the film still strained.", "shortest_distance_across_A": "The shortest distance between an atom of the substrate and one of the film.", "interface_dipole_eV": "How far joining raises the film's levels against the substrate's, from where a common vacuum level puts them.", "standard_errors": "Rough allowances for tied endings, a field in a slab, charge in r²SCAN's bands or a semimetal's gap on the k-mesh. They aren't statistical, and leave out the method's own error."}, "search": ["the learned potential PET-MAD, with D3's dispersion, relaxed 30 placings of 3 pairs of endings, and has a work of separation of 2.65 J/m² for this one", "LiAlGe ends, before relaxing and in one cell of its face, in LiAlGe, LiAlGe at 2.1 Å", "ZrB₁₂ ends, before relaxing and in one cell of its face, in B₅, B₅ at 0.9 Å, ZrB₂ at 1.8 Å, B₅ at 2.6 Å"], "other_endings": ["in the same DFT with ZrB₁₂ ending in ZrB₂, B₅ at 0.9 Å, B₅ at 1.7 Å, ZrB₂ at 2.6 Å, which ranks 0.22 J/m² behind: electron barrier 0.26 eV, hole barrier 0.06 eV, dipole +0.21 eV and work of separation 2.23 J/m², with a bare work function of 4.05 eV for ZrB₁₂ and B–Li nearest across (its joined cell's furthest atom, of Li, moved 1.68 Å; less sure, for charge in r²SCAN's own bands and a rearranged joined cell)", "in the same DFT with ZrB₁₂ ending in B₅, ZrB₂ at 0.9 Å, B₅ at 1.8 Å, B₅ at 2.6 Å, which ranks 0.52 J/m² behind: electron barrier 0.19 eV, hole barrier 0.13 eV, dipole +1.32 eV and work of separation 2.05 J/m², with a bare work function of 5.09 eV for ZrB₁₂ and B–Al nearest across (its joined cell's furthest atom, of B, moved 1.09 Å; less sure, for charge in r²SCAN's own bands and a rearranged bare slab)", "another pair of endings ties with the first, in this ranking or in the potential's alone, so its values could have come first"], "bonding": "shortest distance across 2.12 Å (B–Ge, the film's atom first); contacts within 1.17 times their covalent radii and 0.7 Å of both atoms' shortest: B–Ge 6.7 per nm² at 2.12–2.39 Å, B–Al 4.0 per nm² at 2.13–2.27 Å, B–Li 13.3 per nm² at 2.35–2.44 Å", "structure": {"cell_A": [[4.208, 5.951, 0.0], [-8.416, 5.951, 0.0], [0.0, 0.0, 46.08]], "symbols": "Li Al Ge Li Al Ge Li Al Ge Li Al Ge Li Al Ge Li Al Ge Li Al Ge Li Al Ge Li Al Ge Li Al Ge Li Al Ge Li Al Ge Li Al Ge Li Al Ge Li Al Ge Li Al Ge Li Al Ge Li Al Ge Li Al Ge Li Al Ge Li Al Ge Li Al Ge Li Al Ge Li Al Ge Li Al Ge Li Al Ge Li Al Ge Li Al Ge Li Al Ge Li Al Ge Li Al Ge Li Al Ge Li Al Ge Zr B B B B B B B B B B B B Zr B B B B B B B B B B B B Zr B B B B B B B B B B B B Zr B B B B B B B B B B B B Zr B B B B B B B B B B B B Zr B B B B B B B B B B B B Zr B B B B B B B B B B B B Zr B B B B B B B B B B B B", "substrate_atoms": 99, "positions_from_the_learned_potential_A": [[-4.21, 5.79, 6.8], [-4.21, 8.54, 7.58], [-2.1, 7.39, 7.02], [-2.1, 8.96, 9.27], [-6.31, 6.01, 9.17], [-4.21, 10.46, 9.21], [-4.21, 5.95, 11.33], [-4.21, 8.92, 11.32], [-2.1, 7.43, 11.35], [-2.1, 8.93, 13.43], [-2.1, 5.95, 13.43], [-4.21, 10.41, 13.43], [-4.21, 11.9, 15.54], [-4.21, 8.93, 15.54], [-2.1, 7.44, 15.54], [-2.1, 8.93, 17.64], [-2.1, 5.95, 17.64], [-4.21, 10.41, 17.64], [-4.21, 5.95, 19.75], [-4.21, 8.93, 19.75], [-2.1, 7.44, 19.75], [-2.1, 8.93, 21.85], [-6.31, 5.95, 21.85], [-4.21, 10.41, 21.85], [-4.21, 5.95, 23.95], [-4.21, 8.91, 23.93], [-2.1, 7.41, 23.93], [-2.13, 8.96, 26.0], [-2.12, 5.9, 26.04], [-4.23, 10.44, 25.97], [-4.07, 5.59, 28.55], [-4.15, 8.99, 28.03], [-2.2, 7.44, 27.95], [-4.21, 11.74, 6.8], [-0.0, 2.59, 7.58], [-6.31, 7.39, 7.02], [2.1, 3.01, 9.27], [2.1, 6.01, 9.17], [0.0, 4.51, 9.21], [-4.21, 11.9, 11.33], [0.0, 2.97, 11.32], [-6.31, 7.43, 11.35], [2.1, 2.98, 13.43], [-6.31, 5.95, 13.43], [0.0, 4.46, 13.43], [0.0, 5.95, 15.54], [0.0, 2.98, 15.54], [-6.31, 7.44, 15.54], [2.1, 2.98, 17.64], [-6.31, 5.95, 17.64], [0.0, 4.46, 17.64], [0.0, 0.0, 19.75], [0.0, 2.98, 19.75], [-6.31, 7.44, 19.75], [-6.31, 8.93, 21.85], [2.1, 5.95, 21.85], [0.0, 4.46, 21.85], [-0.02, 0.02, 23.94], [0.01, 3.01, 23.99], [-6.32, 7.44, 23.92], [2.09, 2.97, 26.01], [-6.33, 5.91, 25.99], [0.03, 4.49, 26.11], [-4.23, 11.83, 28.39], [0.19, 3.1, 28.31], [-6.17, 7.35, 28.02], [-0.0, 5.79, 6.8], [-0.0, 8.54, 7.58], [2.1, 7.39, 7.02], [-2.1, 3.01, 9.27], [-2.1, 6.01, 9.17], [-4.21, 4.51, 9.21], [0.0, 5.95, 11.33], [0.0, 8.92, 11.32], [2.1, 7.43, 11.35], [-2.1, 2.98, 13.43], [2.1, 5.95, 13.43], [-4.21, 4.46, 13.43], [-4.21, 5.95, 15.54], [0.0, 8.93, 15.54], [2.1, 7.44, 15.54], [-2.1, 2.98, 17.64], [2.1, 5.95, 17.64], [-4.21, 4.46, 17.64], [0.0, 5.95, 19.75], [0.0, 8.93, 19.75], [2.1, 7.44, 19.75], [-2.1, 2.98, 21.85], [-2.1, 5.95, 21.85], [-4.21, 4.46, 21.85], [0.01, 5.94, 23.99], [-0.0, 8.91, 23.97], [-2.1, 1.51, 23.98], [-2.08, 3.02, 26.07], [2.14, 5.95, 26.11], [-4.23, 4.47, 26.04], [-0.39, 5.97, 29.11], [0.04, 8.81, 28.04], [-2.01, 1.61, 28.14], [-5.35, 8.69, 39.18], [-0.51, 0.8, 39.28], [-1.82, 1.73, 39.18], [1.28, 4.01, 38.61], [0.89, 7.01, 38.8], [-7.39, 7.08, 38.69], [-1.69, 3.37, 38.8], [-4.51, 11.15, 38.7], [0.92, 5.53, 37.92], [0.98, 2.57, 37.74], [-0.28, 3.83, 37.92], [2.53, 4.77, 37.74], [-7.07, 5.44, 37.85], [-0.92, 1.1, 36.69], [-0.37, 5.17, 36.84], [-5.95, 9.11, 36.91], [-7.22, 5.55, 36.12], [1.1, 2.58, 35.99], [1.13, 5.63, 36.07], [2.56, 4.64, 35.99], [-0.31, 3.6, 36.07], [-7.29, 7.08, 35.18], [1.14, 7.04, 35.18], [-4.48, 11.05, 35.18], [-1.64, 3.12, 35.18], [1.12, 4.12, 35.13], [-5.23, 8.6, 34.51], [-0.28, 0.63, 34.27], [-1.64, 1.61, 34.26], [1.27, 4.03, 33.39], [1.11, 6.97, 33.45], [-7.28, 7.11, 33.37], [-1.58, 3.19, 33.47], [-4.51, 11.03, 33.35], [0.99, 5.53, 32.56], [0.97, 2.59, 32.45], [-0.27, 3.81, 32.6], [2.53, 4.75, 32.36], [-7.38, 5.65, 32.38], [-1.07, 1.23, 31.95], [-0.21, 5.09, 31.27], [-5.87, 9.01, 31.95], [-7.58, 5.78, 30.67], [1.39, 2.73, 30.7], [1.46, 5.62, 30.83], [2.56, 4.16, 30.6], [-0.26, 3.37, 30.89], [-7.17, 7.23, 29.9], [1.38, 7.18, 30.07], [-4.26, 10.12, 29.95], [-1.71, 2.88, 30.03], [0.89, 4.24, 29.98], [-1.14, 5.71, 39.18], [-4.71, 3.77, 39.28], [-6.03, 4.7, 39.18], [-2.93, 6.98, 38.61], [-3.32, 9.99, 38.8], [-3.18, 4.1, 38.69], [-5.9, 6.34, 38.8], [-0.3, 8.17, 38.7], [-3.28, 8.51, 37.92], [-3.23, 5.54, 37.74], [-4.49, 6.8, 37.92], [-1.68, 7.74, 37.74], [-2.86, 2.47, 37.85], [-5.13, 4.07, 36.69], [-4.58, 8.14, 36.84], [-1.74, 6.14, 36.91], [-3.01, 2.57, 36.12], [-3.11, 5.56, 35.99], [-3.08, 8.61, 36.07], [-1.65, 7.62, 35.99], [-4.52, 6.58, 36.07], [-3.08, 4.1, 35.18], [-3.07, 10.02, 35.18], [-0.27, 8.08, 35.18], [-5.84, 6.09, 35.18], [-3.09, 7.09, 35.13], [-0.97, 5.59, 34.49], [-4.47, 3.61, 34.25], [-5.84, 4.58, 34.31], [-3.24, 7.19, 33.36], [-2.98, 10.08, 33.31], [-2.99, 4.18, 33.45], [-5.87, 5.99, 33.29], [-0.31, 7.97, 33.45], [-2.87, 8.62, 32.41], [-2.85, 5.64, 32.56], [-4.45, 6.37, 32.38], [-1.66, 7.36, 32.6], [-3.03, 2.6, 32.69], [-4.95, 3.97, 31.9], [-4.46, 8.04, 31.89], [-1.65, 6.11, 31.25], [-2.99, 2.58, 31.06], [-3.21, 5.46, 30.77], [-3.24, 8.64, 30.67], [-1.64, 7.86, 30.89], [-4.54, 6.63, 30.63], [-3.25, 3.86, 30.01], [-2.69, 10.36, 29.85], [-0.14, 8.3, 30.16], [-5.98, 5.96, 29.84], [-2.8, 6.97, 29.94]], "relaxed_positions_A": [[-4.21, 5.79, 6.8], [-4.21, 8.54, 7.58], [-2.1, 7.39, 7.02], [-2.1, 8.96, 9.27], [-6.31, 6.01, 9.17], [-4.21, 10.46, 9.21], [-4.21, 5.95, 11.33], [-4.21, 8.92, 11.32], [-2.1, 7.43, 11.35], [-2.1, 8.93, 13.43], [-2.1, 5.95, 13.43], [-4.21, 10.41, 13.43], [-4.21, 11.9, 15.54], [-4.21, 8.93, 15.54], [-2.1, 7.44, 15.54], [-2.1, 8.93, 17.64], [-2.1, 5.95, 17.64], [-4.21, 10.41, 17.64], [-4.21, 5.95, 19.75], [-4.21, 8.93, 19.75], [-2.1, 7.44, 19.75], [-2.1, 8.93, 21.85], [-6.31, 5.95, 21.85], [-4.21, 10.41, 21.85], [-4.22, 5.95, 23.95], [-4.21, 8.92, 23.94], [-2.11, 7.42, 23.94], [-2.15, 8.96, 26.0], [-2.15, 5.92, 26.04], [-4.23, 10.46, 26.0], [-4.01, 5.58, 28.53], [-4.17, 9.03, 28.07], [-2.24, 7.44, 27.99], [-4.21, 11.74, 6.8], [-0.0, 2.59, 7.58], [-6.31, 7.39, 7.02], [2.1, 3.01, 9.27], [2.1, 6.01, 9.17], [0.0, 4.51, 9.21], [-4.21, 11.9, 11.33], [0.0, 2.97, 11.32], [-6.31, 7.43, 11.35], [2.1, 2.98, 13.43], [-6.31, 5.95, 13.43], [0.0, 4.46, 13.43], [0.0, 5.95, 15.54], [0.0, 2.98, 15.54], [-6.31, 7.44, 15.54], [2.1, 2.98, 17.64], [-6.31, 5.95, 17.64], [0.0, 4.46, 17.64], [0.0, 0.0, 19.75], [0.0, 2.98, 19.75], [-6.31, 7.44, 19.75], [-6.31, 8.93, 21.85], [2.1, 5.95, 21.85], [0.0, 4.46, 21.85], [-0.01, 0.03, 23.92], [0.01, 3.0, 23.97], [-6.32, 7.44, 23.95], [2.11, 2.99, 26.02], [-6.33, 5.93, 26.02], [0.02, 4.51, 26.1], [-4.22, 11.84, 28.4], [0.18, 3.19, 28.28], [-6.2, 7.36, 28.11], [-0.0, 5.79, 6.8], [-0.0, 8.54, 7.58], [2.1, 7.39, 7.02], [-2.1, 3.01, 9.27], [-2.1, 6.01, 9.17], [-4.21, 4.51, 9.21], [0.0, 5.95, 11.33], [0.0, 8.92, 11.32], [2.1, 7.43, 11.35], [-2.1, 2.98, 13.43], [2.1, 5.95, 13.43], [-4.21, 4.46, 13.43], [-4.21, 5.95, 15.54], [0.0, 8.93, 15.54], [2.1, 7.44, 15.54], [-2.1, 2.98, 17.64], [2.1, 5.95, 17.64], [-4.21, 4.46, 17.64], [0.0, 5.95, 19.75], [0.0, 8.93, 19.75], [2.1, 7.44, 19.75], [-2.1, 2.98, 21.85], [-2.1, 5.95, 21.85], [-4.21, 4.46, 21.85], [0.01, 5.96, 23.96], [-0.01, 8.92, 23.97], [-2.1, 1.51, 23.98], [-2.11, 3.05, 26.05], [2.13, 5.95, 26.08], [-4.26, 4.47, 26.05], [-0.32, 6.01, 29.12], [-0.0, 8.81, 28.04], [-2.04, 1.61, 28.14], [-5.3, 8.66, 39.25], [-0.46, 0.77, 39.35], [-1.78, 1.7, 39.26], [1.32, 3.98, 38.69], [0.93, 6.99, 38.87], [-7.35, 7.05, 38.77], [-1.65, 3.34, 38.87], [-4.47, 11.12, 38.77], [0.97, 5.5, 37.99], [1.02, 2.54, 37.81], [-0.24, 3.8, 37.99], [2.57, 4.74, 37.81], [-7.03, 5.42, 37.92], [-0.88, 1.07, 36.76], [-0.33, 5.14, 36.91], [-5.91, 9.09, 36.98], [-7.18, 5.52, 36.2], [1.14, 2.56, 36.06], [1.17, 5.61, 36.14], [2.6, 4.62, 36.06], [-0.26, 3.57, 36.14], [-7.24, 7.05, 35.26], [1.18, 7.02, 35.25], [-4.43, 11.03, 35.26], [-1.59, 3.09, 35.25], [1.16, 4.09, 35.2], [-5.17, 8.53, 34.47], [-0.25, 0.61, 34.34], [-1.61, 1.59, 34.31], [1.25, 4.04, 33.49], [1.14, 6.94, 33.51], [-7.25, 7.07, 33.44], [-1.54, 3.18, 33.53], [-4.47, 11.01, 33.42], [1.04, 5.5, 32.61], [1.09, 2.57, 32.57], [-0.22, 3.75, 32.64], [2.58, 4.67, 32.46], [-7.29, 5.6, 32.49], [-0.96, 1.16, 32.01], [-0.16, 5.06, 31.3], [-5.79, 8.96, 31.91], [-7.5, 5.7, 30.76], [1.41, 2.68, 30.77], [1.49, 5.6, 30.88], [2.58, 4.16, 30.66], [-0.24, 3.34, 30.92], [-7.12, 7.16, 30.01], [1.46, 7.16, 30.13], [-4.23, 10.14, 30.05], [-1.66, 2.78, 30.05], [0.91, 4.21, 30.0], [-1.1, 5.68, 39.25], [-4.67, 3.75, 39.35], [-5.98, 4.68, 39.26], [-2.89, 6.95, 38.69], [-3.28, 9.96, 38.87], [-3.14, 4.08, 38.77], [-5.86, 6.32, 38.87], [-0.26, 8.15, 38.77], [-3.24, 8.48, 37.99], [-3.19, 5.52, 37.81], [-4.45, 6.78, 37.99], [-1.63, 7.72, 37.81], [-2.82, 2.44, 37.92], [-5.09, 4.05, 36.76], [-4.54, 8.12, 36.91], [-1.7, 6.11, 36.98], [-2.97, 2.54, 36.2], [-3.06, 5.53, 36.06], [-3.04, 8.58, 36.14], [-1.61, 7.59, 36.06], [-4.47, 6.55, 36.14], [-3.03, 4.07, 35.26], [-3.02, 9.99, 35.25], [-0.22, 8.05, 35.26], [-5.8, 6.07, 35.25], [-3.05, 7.07, 35.2], [-0.93, 5.57, 34.53], [-4.43, 3.58, 34.3], [-5.79, 4.55, 34.36], [-3.13, 7.12, 33.46], [-2.97, 10.03, 33.4], [-2.95, 4.17, 33.5], [-5.82, 6.02, 33.41], [-0.27, 7.94, 33.51], [-2.88, 8.58, 32.51], [-2.83, 5.62, 32.6], [-4.43, 6.44, 32.54], [-1.61, 7.32, 32.65], [-2.99, 2.58, 32.75], [-4.97, 4.04, 31.95], [-4.41, 8.01, 31.76], [-1.6, 6.07, 31.29], [-2.94, 2.56, 31.11], [-3.11, 5.39, 30.74], [-3.1, 8.66, 30.75], [-1.56, 7.82, 30.92], [-4.5, 6.47, 30.75], [-3.2, 3.82, 30.02], [-2.68, 10.29, 29.87], [-0.08, 8.28, 30.2], [-5.94, 5.84, 29.94], [-2.77, 6.96, 30.01]], "largest_force_eV_per_A": 0.035}, "notes_on_the_results": {"warnings": ["The Fermi level has reached r²SCAN's own valence band, whose carriers hold it back, so the barriers are less sure. The edges are read just behind the relaxed atoms.", "A negative barrier's size isn't reliable, since the edges were corrected after the charge had settled, and the k-mesh misses the band's extremum. It means that there is little or no barrier, and that the other is about the gap."]}, "run_times": ["structure search with the learned potential PET-MAD and D3 (203 atoms): 402 s on 16 vCPUs (Intel Xeon).", "r²SCAN+rVV10 potentials and edges of a bulk crystal in our DFT code (3 atoms): 5 s on 16 vCPUs (AMD EPYC).", "HSE06 band edges of a bulk crystal in our DFT code (3 atoms): 5 s on 16 vCPUs (AMD EPYC).", "r²SCAN+rVV10 relaxation of a slab in our DFT code, 7 runs (99 to 203 atoms): 48 to 806 s each on 16 vCPUs (AMD EPYC, Intel Xeon).", "r²SCAN+rVV10 single point of a slab in our DFT code, 7 runs (99 to 203 atoms): 47 to 508 s each on 16 vCPUs (AMD EPYC, Intel Xeon)."]}